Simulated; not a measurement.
{"formula": "FrSb(PO4)2", "space_group": "P-3", "property": "Bader charges", "method": {"name": "r²SCAN, with Bader's analysis of the density", "program": "our DFT code", "known_error": "In our tests on over 100 crystals, our DFT code's and VASP's mean charges of an element differed by 0.01 e in the median, and by about 0.3 e at most, in perchlorates, where our DFT code's match a calculation with all the electrons."}, "notes": ["Sites are numbered by element in the order of the structure's list, and are given only where an element's atoms differ by 0.05 e or more.", "A Bader charge is not an oxidation state: in a salt it's usually smaller, and in an alloy it also counts how the atoms share the space.", "Our own script averages the atoms' charges, and gives any maximum of the density on a bond between two like atoms of a non-metal or metalloid to those atoms.", "The values leave out spin–orbit coupling.", "The remaining notes are on the crystal's structure and ground state.", "Nearly all the compounds of Fr from which the hull is built are copies of like elements' compounds, so a missing competing phase is likelier than usual.", "The gap in r²SCAN is typically 20 to 30% too narrow, by our tests."], "values": {"mean_charges_e": {"Fr": 0.94, "Sb": 3.27, "P": 3.88, "O": -1.5}, "charges_of_unlike_sites_e": {"O1": -1.55, "O2": -1.48}, "mean_basin_volumes_Å3": {"Fr": 42.2, "Sb": 8.4, "P": 2.9, "O": 16.2}}, "structure": {"cell": {"a": 4.861, "c": 9.475}, "sites": [["Fr", "1a", 0, 0, 0], ["Sb", "1b", 0, 0, 0.5], ["P", "2d", "1/3", "2/3", 0.3168], ["O", "2d", "1/3", "2/3", 0.1607], ["O", "6g", 0.0563, 0.35, 0.3775]], "relaxed_in": "r²SCAN", "starting_structure": "a guess, made by putting other elements into another crystal's structure, with its cell estimated from like compounds, by learned potentials and a fit to DFT's volumes"}, "ground_state": {"method": "r²SCAN", "program": "our DFT code", "energy_above_hull_meV_per_atom": 0, "magnetic_order": "none"}, "notes_on_the_results": {"notes": ["The basins leave out 4% of the cell, where the density is under 0.001 electrons per bohr³."]}, "run_times": {"this_property": ["Our DFT code, r²SCAN single point with Bader charges (12 atoms, 243 k-points): 38 s on 4 vCPUs (Intel Xeon)."]}}